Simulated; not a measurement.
{"material": "P4₂/nmc HfO₂(100) on P4/nmm WO₃(001)", "family": "junctions of semiconductors and insulators", "design": {"substrate": "WO3", "film": "HfO2 P4_2/nmc", "fit": 1}, "method": "One abrupt interface between two stoichiometric slabs in vacuum, at 0 K, with the film strained to the substrate. Each crystal was relaxed beforehand in r²SCAN+rVV10 in VASP. The learned potential PET-MAD ranked its faces and endings, and with D3 chose the arrangement, and but for a ferromagnet set the film's thinning and inner displacements and each slab's far face, which DFT holds as they are. r²SCAN+rVV10 in our DFT code (PAW, 480 eV, dipole correction) relaxed up to 6 Å on each side of the interface, and the same atoms of each slab alone, for up to three pairs of endings. The values are those of the pair with the highest work of separation less what its two cuts cost in the potential. Band edges are those of the unstrained bulk crystals in HSE06, plus any spin–orbit shift from r²SCAN in VASP, lined up by the atoms' potentials in each slab's middle, and followed to the interface along any field there.", "check_against_measurements": {"summary": "The valence offsets were compared with published measurements on 103 pairs, whatever face was measured, and the conduction offsets on 40, many of them derived from measured gaps. They were 0.91 and 0.93 eV off (root mean square). Half of the valence offsets were within 0.38 eV, but 19 missed by over 1 eV, and the worst by 3.9 eV. Sorted afterwards, those with a face that is said to be made neutral by a partly filled plane, or with a warning of a field, did no better than predicting no change, and those with a gap of over 6 eV were about 1.2 eV off. The work and the dipole are unchecked. About a fifth of the library was added after this comparison: most of its magnets, ordered alloys and semimetals, every crystal of over 24 atoms, and those with Pr, Nd or a noble gas.", "properties": {"valence offset": {"bar": "missed, with a mean error in a change of 0.92 eV, against a bar of 0.35 and 1.76 for predicting no change", "least_change_taken_as_resolved": "0.95 eV"}, "conduction offset": {"bar": "missed, with a mean error in a change of 0.70 eV, against a bar of 0.35 and 1.42 for predicting no change", "least_change_taken_as_resolved": "0.95 eV"}}}, "known_limit": "An outer plane is only partly filled on WO₃(001) (which keeps O of a plane of O₂). Such a face's bare levels may be far from a real surface's, and so may the line-up where the crystals hardly bond. The comparison with measurements didn't count these among its partly filled polar planes.", "warnings": ["Nothing tests whether the two crystals would react, or whether this interface could be grown. Other faces, endings or oxygen contents can give very different values."], "caution": "Some of these results are doubtful; see the notes after them.", "substrate": {"formula": "WO3", "space_group": "P4/nmm", "lattice_lengths_A": [5.302, 5.302, 3.92], "face": "(001)", "cells_in_the_ending": 1, "outer_planes_before_relaxing": "O, WO₄ at 2.0 Å, W at 2.3 Å", "hse06_gap_eV": 1.66, "spin_orbit_coupling_included": true, "bare_ionisation_energy_eV": 8.55, "bare_electron_affinity_eV": 6.88}, "film": {"formula": "HfO2", "space_group": "P4_2/nmc", "lattice_lengths_A": [3.564, 3.564, 5.152], "face": "(100)", "cells_in_the_ending": 1, "outer_planes_before_relaxing": "HfO₂, HfO₂ at 1.8 Å", "hse06_gap_eV": 6.3, "spin_orbit_coupling_included": true, "bare_ionisation_energy_eV": 7.46, "bare_electron_affinity_eV": 1.15}, "fit": "3 cells of HfO₂(100) on 2 of WO₃(001), with [001] along [100], in 56.2 Å² and 195 atoms; the film is strained by +2.9% and −0.8% in the plane and +0.1% along its normal", "values": {"valence_offset_eV": 1.08, "conduction_offset_eV": 5.72, "work_of_separation_J_per_m2": 0.53, "shortest_distance_across_A": 2.25, "interface_dipole_eV": -0.01, "alignment": "staggered (type II), with the lower conduction edge in WO₃ and the higher valence edge in HfO₂"}, "standard_errors": {"valence_offset_eV": 0.2, "conduction_offset_eV": 0.2}, "definitions": {"valence_offset_eV": "The film's valence edge less the substrate's.", "conduction_offset_eV": "The film's conduction edge less the substrate's.", "work_of_separation_J_per_m2": "The energy to part the interface into two relaxed slabs, with the film still strained.", "shortest_distance_across_A": "The shortest distance between an atom of the substrate and one of the film.", "interface_dipole_eV": "How far joining raises the film's levels against the substrate's, from where a common vacuum level puts them.", "standard_errors": "Rough allowances for tied endings, a field in a slab or charge in r²SCAN's bands. They aren't statistical, and leave out the method's own error."}, "search": ["the learned potential PET-MAD, with D3's dispersion, relaxed 32 placings, and has a work of separation of 0.76 J/m² for this one", "WO₃ ends, before relaxing and in one cell of its face, in O, WO₄ at 2.0 Å, W at 2.3 Å", "HfO₂ ends, before relaxing and in one cell of its face, in HfO₂, HfO₂ at 1.8 Å"], "other_endings": [], "bonding": "shortest distance across 2.25 Å (Hf–O, the film's atom first); contacts within 1.17 times their covalent radii and 0.7 Å of both atoms' shortest: Hf–O 3.6 per nm² at 2.25–2.26 Å", "structure": {"cell_A": [[5.302, 0.0, 0.0], [0.0, 10.605, 0.0], [0.0, 0.0, 57.6]], "symbols": "O W O O O O W O O W O O O O W O O W O O O O W O O W O O O O W O O W O O O O W O O W O O O O W O O W O O O O W O O W O O O O W O O W O O O O W O O W O O O O W O O W O O O O W O O W O O O O W O Hf O O Hf O O Hf O O Hf O O Hf O O Hf O O Hf O O Hf O O Hf O O Hf O O Hf O O Hf O O Hf O O Hf O O Hf O O Hf O O Hf O O Hf O O Hf O O Hf O O Hf O O Hf O O Hf O O Hf O O Hf O O Hf O O Hf O O Hf O O Hf O O Hf O O Hf O O Hf O O Hf O O", "substrate_atoms": 96, "positions_from_the_learned_potential_A": [[5.3, 2.65, 6.86], [0.01, 2.65, 8.55], [3.95, 1.3, 8.82], [1.35, 1.3, 8.82], [1.35, 4.01, 8.81], [3.94, 4.0, 8.81], [2.66, 0.0, 9.24], [5.3, 2.66, 10.87], [2.65, 10.6, 10.96], [0.0, 2.65, 12.63], [3.98, 1.33, 12.88], [1.33, 1.33, 12.88], [1.33, 3.98, 12.88], [3.98, 3.98, 12.88], [2.65, 0.0, 13.14], [0.0, 2.65, 14.79], [2.65, 0.0, 14.89], [0.0, 2.65, 16.55], [3.98, 1.33, 16.8], [1.33, 1.33, 16.8], [1.33, 3.98, 16.8], [3.98, 3.98, 16.8], [2.65, 0.0, 17.06], [0.0, 2.65, 18.71], [2.65, 0.0, 18.81], [0.0, 2.65, 20.47], [3.98, 1.33, 20.72], [1.33, 1.33, 20.72], [1.33, 3.98, 20.72], [3.98, 3.98, 20.72], [2.65, 0.0, 20.98], [0.0, 2.65, 22.63], [2.65, 0.0, 22.73], [0.0, 2.65, 24.39], [3.98, 1.33, 24.64], [1.33, 1.33, 24.64], [1.33, 3.98, 24.64], [3.98, 3.98, 24.64], [2.65, 10.6, 24.96], [5.28, 2.65, 26.73], [2.66, 0.05, 26.72], [0.0, 2.65, 28.44], [3.99, 1.35, 28.91], [1.31, 1.34, 28.87], [1.31, 3.96, 28.87], [3.99, 3.97, 28.9], [2.66, 10.56, 29.0], [2.62, 10.23, 30.69], [5.3, 7.95, 6.86], [0.01, 7.96, 8.55], [3.95, 6.6, 8.82], [1.35, 6.6, 8.82], [1.35, 9.31, 8.81], [3.94, 9.3, 8.81], [2.66, 5.3, 9.24], [5.3, 7.96, 10.87], [2.65, 5.3, 10.96], [0.0, 7.95, 12.63], [3.98, 6.63, 12.88], [1.33, 6.63, 12.88], [1.33, 9.28, 12.88], [3.98, 9.28, 12.88], [2.65, 5.3, 13.14], [0.0, 7.95, 14.79], [2.65, 5.3, 14.89], [0.0, 7.95, 16.55], [3.98, 6.63, 16.8], [1.33, 6.63, 16.8], [1.33, 9.28, 16.8], [3.98, 9.28, 16.8], [2.65, 5.3, 17.06], [0.0, 7.95, 18.71], [2.65, 5.3, 18.81], [0.0, 7.95, 20.47], [3.98, 6.63, 20.72], [1.33, 6.63, 20.72], [1.33, 9.28, 20.72], [3.98, 9.28, 20.72], [2.65, 5.3, 20.98], [0.0, 7.95, 22.63], [2.65, 5.3, 22.73], [0.0, 7.95, 24.39], [3.98, 6.63, 24.64], [1.33, 6.63, 24.64], [1.33, 9.28, 24.64], [3.98, 9.28, 24.64], [2.65, 5.3, 24.96], [5.28, 7.96, 26.53], [2.66, 5.26, 26.72], [0.01, 7.96, 28.24], [4.0, 6.65, 28.65], [1.3, 6.65, 28.61], [1.3, 9.26, 28.61], [4.01, 9.27, 28.65], [2.66, 5.34, 29.0], [2.61, 5.68, 30.69], [2.34, 2.65, 50.37], [1.2, 4.41, 50.74], [3.67, 4.41, 50.66], [5.06, 4.41, 49.16], [0.92, 2.64, 48.91], [3.64, 2.65, 48.82], [2.93, 2.65, 46.88], [1.96, 4.41, 46.91], [4.6, 4.41, 47.07], [0.35, 4.41, 45.23], [1.37, 2.64, 45.23], [4.02, 2.65, 45.23], [3.01, 2.64, 43.44], [1.98, 4.41, 43.44], [4.63, 4.4, 43.44], [0.35, 4.41, 41.66], [1.37, 2.64, 41.66], [4.02, 2.65, 41.66], [3.01, 2.64, 39.87], [1.98, 4.41, 39.87], [4.63, 4.4, 39.87], [0.35, 4.41, 38.09], [1.37, 2.64, 38.09], [4.02, 2.65, 38.09], [2.92, 2.65, 36.41], [2.0, 4.43, 36.44], [4.65, 4.45, 36.28], [5.19, 4.41, 34.21], [1.09, 2.64, 34.56], [3.79, 2.64, 34.58], [2.49, 2.64, 33.03], [1.32, 4.35, 32.67], [3.83, 4.34, 32.72], [2.34, 6.18, 50.37], [1.2, 7.95, 50.74], [3.67, 7.95, 50.66], [5.06, 7.95, 49.16], [0.92, 6.18, 48.91], [3.64, 6.18, 48.82], [2.93, 6.18, 46.88], [1.96, 7.95, 46.91], [4.6, 7.95, 47.07], [0.35, 7.95, 45.23], [1.37, 6.18, 45.23], [4.02, 6.18, 45.23], [3.01, 6.18, 43.44], [1.98, 7.94, 43.44], [4.63, 7.94, 43.44], [0.35, 7.95, 41.66], [1.37, 6.18, 41.66], [4.02, 6.18, 41.66], [3.01, 6.18, 39.87], [1.98, 7.94, 39.87], [4.63, 7.94, 39.87], [0.35, 7.95, 38.09], [1.37, 6.18, 38.09], [4.02, 6.18, 38.09], [2.98, 6.19, 36.38], [2.01, 7.95, 36.42], [4.65, 7.94, 36.25], [5.18, 7.95, 34.13], [1.04, 6.19, 34.39], [3.74, 6.18, 34.47], [2.47, 6.17, 32.85], [1.32, 7.95, 32.55], [3.81, 7.95, 32.63], [2.34, 9.72, 50.37], [1.2, 0.88, 50.74], [3.67, 0.88, 50.66], [5.06, 0.88, 49.16], [0.92, 9.71, 48.91], [3.64, 9.72, 48.82], [2.93, 9.72, 46.88], [1.96, 0.88, 46.91], [4.6, 0.88, 47.07], [0.35, 0.88, 45.23], [1.37, 9.71, 45.23], [4.02, 9.72, 45.23], [3.01, 9.71, 43.44], [1.98, 0.87, 43.44], [4.63, 0.87, 43.44], [0.35, 0.88, 41.66], [1.37, 9.71, 41.66], [4.02, 9.72, 41.66], [3.01, 9.71, 39.87], [1.98, 0.87, 39.87], [4.63, 0.87, 39.87], [0.35, 0.88, 38.09], [1.37, 9.71, 38.09], [4.02, 9.72, 38.09], [2.98, 9.71, 36.38], [2.0, 0.86, 36.44], [4.65, 0.83, 36.28], [5.19, 0.88, 34.21], [1.04, 9.7, 34.39], [3.74, 9.71, 34.47], [2.47, 9.73, 32.85], [1.32, 0.94, 32.67], [3.82, 0.95, 32.73]], "relaxed_positions_A": [[5.3, 2.65, 6.86], [0.01, 2.65, 8.55], [3.95, 1.3, 8.82], [1.35, 1.3, 8.82], [1.35, 4.01, 8.81], [3.94, 4.0, 8.81], [2.66, 0.0, 9.24], [5.3, 2.66, 10.87], [2.65, 10.6, 10.96], [0.0, 2.65, 12.63], [3.98, 1.33, 12.88], [1.33, 1.33, 12.88], [1.33, 3.98, 12.88], [3.98, 3.98, 12.88], [2.65, 0.0, 13.14], [0.0, 2.65, 14.79], [2.65, 0.0, 14.89], [0.0, 2.65, 16.55], [3.98, 1.33, 16.8], [1.33, 1.33, 16.8], [1.33, 3.98, 16.8], [3.98, 3.98, 16.8], [2.65, 0.0, 17.06], [0.0, 2.65, 18.71], [2.65, 0.0, 18.81], [0.0, 2.65, 20.47], [3.98, 1.33, 20.72], [1.33, 1.33, 20.72], [1.33, 3.98, 20.72], [3.98, 3.98, 20.72], [2.65, 0.0, 20.98], [0.0, 2.65, 22.63], [2.65, 0.0, 22.73], [0.0, 2.65, 24.39], [3.98, 1.33, 24.64], [1.33, 1.33, 24.64], [1.33, 3.98, 24.64], [3.98, 3.98, 24.64], [2.65, 10.6, 24.93], [5.29, 2.65, 26.65], [2.65, 0.03, 26.68], [-0.01, 2.65, 28.38], [3.98, 1.34, 28.81], [1.3, 1.34, 28.8], [1.3, 3.96, 28.8], [3.98, 3.96, 28.81], [2.65, 10.57, 28.93], [2.62, 10.27, 30.62], [5.3, 7.95, 6.86], [0.01, 7.96, 8.55], [3.95, 6.6, 8.82], [1.35, 6.6, 8.82], [1.35, 9.31, 8.81], [3.94, 9.3, 8.81], [2.66, 5.3, 9.24], [5.3, 7.96, 10.87], [2.65, 5.3, 10.96], [0.0, 7.95, 12.63], [3.98, 6.63, 12.88], [1.33, 6.63, 12.88], [1.33, 9.28, 12.88], [3.98, 9.28, 12.88], [2.65, 5.3, 13.14], [0.0, 7.95, 14.79], [2.65, 5.3, 14.89], [0.0, 7.95, 16.55], [3.98, 6.63, 16.8], [1.33, 6.63, 16.8], [1.33, 9.28, 16.8], [3.98, 9.28, 16.8], [2.65, 5.3, 17.06], [0.0, 7.95, 18.71], [2.65, 5.3, 18.81], [0.0, 7.95, 20.47], [3.98, 6.63, 20.72], [1.33, 6.63, 20.72], [1.33, 9.28, 20.72], [3.98, 9.28, 20.72], [2.65, 5.3, 20.98], [0.0, 7.95, 22.63], [2.65, 5.3, 22.73], [0.0, 7.95, 24.39], [3.98, 6.63, 24.64], [1.33, 6.63, 24.64], [1.33, 9.28, 24.64], [3.98, 9.28, 24.64], [2.65, 5.3, 24.93], [5.29, 7.95, 26.5], [2.65, 5.27, 26.68], [-0.01, 7.95, 28.22], [4.0, 6.65, 28.59], [1.29, 6.64, 28.57], [1.29, 9.26, 28.57], [4.0, 9.26, 28.59], [2.65, 5.34, 28.93], [2.62, 5.63, 30.62], [2.43, 2.65, 50.31], [1.29, 4.42, 50.67], [3.76, 4.42, 50.6], [5.15, 4.41, 49.09], [1.01, 2.65, 48.84], [3.73, 2.65, 48.76], [3.02, 2.65, 46.82], [2.06, 4.42, 46.84], [4.69, 4.42, 47.0], [0.44, 4.41, 45.16], [1.46, 2.65, 45.16], [4.11, 2.65, 45.16], [3.1, 2.64, 43.38], [2.07, 4.41, 43.38], [4.72, 4.41, 43.38], [0.44, 4.41, 41.59], [1.46, 2.65, 41.59], [4.11, 2.65, 41.59], [3.1, 2.64, 39.81], [2.07, 4.41, 39.81], [4.72, 4.41, 39.81], [0.44, 4.41, 38.02], [1.46, 2.65, 38.03], [4.11, 2.65, 38.02], [2.99, 2.65, 36.37], [2.06, 4.43, 36.34], [4.7, 4.46, 36.21], [5.2, 4.41, 34.15], [1.09, 2.65, 34.47], [3.81, 2.65, 34.5], [2.49, 2.65, 32.97], [1.33, 4.35, 32.58], [3.83, 4.35, 32.64], [2.43, 6.18, 50.31], [1.29, 7.95, 50.67], [3.76, 7.95, 50.6], [5.15, 7.95, 49.09], [1.01, 6.18, 48.84], [3.73, 6.18, 48.76], [3.02, 6.18, 46.82], [2.06, 7.95, 46.84], [4.69, 7.95, 47.0], [0.44, 7.95, 45.16], [1.46, 6.18, 45.16], [4.11, 6.18, 45.16], [3.1, 6.18, 43.38], [2.07, 7.94, 43.38], [4.72, 7.94, 43.38], [0.44, 7.95, 41.59], [1.46, 6.18, 41.59], [4.11, 6.18, 41.59], [3.1, 6.18, 39.81], [2.07, 7.94, 39.81], [4.72, 7.94, 39.81], [0.44, 7.95, 38.02], [1.46, 6.18, 38.03], [4.11, 6.18, 38.02], [3.04, 6.19, 36.34], [2.07, 7.95, 36.33], [4.71, 7.95, 36.17], [5.19, 7.95, 34.07], [1.05, 6.2, 34.31], [3.76, 6.19, 34.39], [2.48, 6.17, 32.81], [1.34, 7.95, 32.47], [3.82, 7.95, 32.54], [2.43, 9.72, 50.31], [1.29, 0.88, 50.67], [3.76, 0.88, 50.6], [5.15, 0.88, 49.09], [1.01, 9.72, 48.84], [3.73, 9.72, 48.76], [3.02, 9.72, 46.82], [2.06, 0.88, 46.84], [4.69, 0.88, 47.0], [0.44, 0.88, 45.16], [1.46, 9.72, 45.16], [4.11, 9.72, 45.16], [3.1, 9.71, 43.38], [2.07, 0.88, 43.38], [4.72, 0.87, 43.38], [0.44, 0.88, 41.59], [1.46, 9.72, 41.59], [4.11, 9.72, 41.59], [3.1, 9.71, 39.81], [2.07, 0.88, 39.81], [4.72, 0.87, 39.81], [0.44, 0.88, 38.02], [1.46, 9.72, 38.03], [4.11, 9.72, 38.02], [3.04, 9.71, 36.34], [2.06, 0.86, 36.34], [4.7, 0.84, 36.21], [5.2, 0.88, 34.15], [1.05, 9.7, 34.31], [3.76, 9.71, 34.39], [2.48, 9.73, 32.81], [1.33, 0.94, 32.58], [3.83, 0.94, 32.64]], "largest_force_eV_per_A": 0.078}, "notes_on_the_results": {"warnings": ["The slab of WO₃ carries a field, by which its levels are put 0.15 eV lower at the interface than in its middle. The values are less sure for that.", "The slab of HfO₂ carries a field, by which its levels are put 0.13 eV higher at the interface than in its middle. The values are less sure for that.", "In r²SCAN's narrower gaps the two crystals' bands overlap, so charge that passes between them may make the offsets too small."]}, "run_times": ["structure search with the learned potential PET-MAD and D3 (195 atoms): 391 s on 16 vCPUs (AMD EPYC).", "r²SCAN+rVV10 potentials and edges of a bulk crystal in our DFT code, 2 runs (6 to 8 atoms): 4 to 8 s each on 16 vCPUs (AMD EPYC, Intel Xeon).", "HSE06 band edges of a bulk crystal in our DFT code, 2 runs (6 to 8 atoms): 5 to 7 s each on 16 vCPUs (AMD EPYC).", "r²SCAN+rVV10 relaxation of a slab in our DFT code, 3 runs (96 to 195 atoms): 95 to 1,216 s each on 16 vCPUs (AMD EPYC).", "r²SCAN+rVV10 single point of a slab in our DFT code, 3 runs (96 to 195 atoms): 37 to 267 s each on 16 vCPUs (AMD EPYC)."]}